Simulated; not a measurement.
{"film": "amorphous In–Ga–Sn oxide (In:Ga:Sn = 1:1:1)", "defect": "an oxygen vacancy", "series": "Oxygen vacancies in amorphous In–Ga–Sn oxide (In:Ga:Sn = 1:1:1), from site to site", "method": "Plane-wave PAW DFT in our DFT code, at the one k-point (¼, ¼, ¼) and at the film's own fixed lattice. r²SCAN found the structures, with the middle of a smooth cutoff at 330 eV in the searches and then at 540 eV. HSE06, DD-PBE0 and HISS are single points at those structures, at 510 eV. DD-PBE0 has 1/ε∞ = 0.269 of exact exchange, by the film's calculated ε∞, and HISS is a double range-separated hybrid. An even number of electrons was relaxed without spin, and then tested for a lower magnetic state in r²SCAN, but in the hybrids only at saddles with a narrow gap. \"HSE06, relaxed\" is no single point, but has each structure converged again in HSE06. At each charge DFT relaxed starting structures about the site, and for a full shell that stayed there a learned potential proposed more. The lowest form at the site was taken, which needn't be the lowest in the cell. Where hops were searched, it then settled, step by step, into any lower minimum that it reaches with its electrons kept, either over less than 0.2 eV or, if that minimum is no hop away, by a way no higher than its lowest hop. Values are for the settled form unless they say otherwise. A vacancy lies at that O site of the perfect film which is left over when all O are matched to those by the least movement, so it can move while trapped electrons stay on some of the same metals. An ionised one often settles at another site, and its main level then includes that move. Annealing, which wasn't done, would let an ionised one find lower sites and the glass close up further about it, and so raise its levels. Where no other start held two electrons, some moved metals or an O by 1 to 3 Å to make room for them, and how fast such a form arises is unknown. A hop moves an O or H by over 1.5 Å to another site, or changes what an H is bonded to. It keeps any trapped electrons at every minimum and saddle on its way, and in r²SCAN has a barrier back of at least 0.15 eV. Its barrier is r²SCAN's highest saddle over the start, with no zero-point energy or correction for images. Where it has several, those within 0.1 eV of that one were tested too, and some lower ones, as where its prefactor is large. Its rate adds the waiting time over any of them that lengthens the wait by a quarter or more in some method. An untested one may still be the slowest. A rate is along that one way, and counts no time in any minimum but the start. A hop's end may fall further. A single hop may be undone, so these aren't the activation energies of diffusion. Climbing-image nudged elastic bands (NEBs) ran towards the likeliest neighbouring minima. A saddle was sought at each hump, and any that converged was relaxed down both sides, until saddles, or NEBs with no hump, joined the two ends, or a few rounds had run. The lowest hops found are given, with each sort of end in turn. Rates are from harmonic transition-state theory with quantum modes and no thermal expansion, times Skodje and Truhlar's tunnelling factor for a parabolic barrier. A prefactor is one saddle's rate divided by exp(−barrier/kT), so it includes the zero-point energy, which the barrier leaves out. Every method's rate has r²SCAN's prefactor, in which any other mode within 15 cm⁻¹ of zero counts as 15. The modes are the whole cell's, at the lower cutoff. Structures and charges are r²SCAN's. A metal counts as bonded to O and to H within 2.65 and 2.45 Å for In, 2.35 and 2.2 Å for Ga and 2.6 and 2.35 Å for Sn. A bond to O is broken or made if it passes that by 0.15 Å on both sides. Coordinates are in Å from the O, the vacant site, the H or the middle of two H.", "film's_making": "The film is modelled by 6 cubic and periodic cells of 152 atoms, with no surface and no hydrogen of their own. They're fully oxidised (In at +3, Ga at +3, Sn at +4), so no cation dopes them, and they have no carriers. A learned potential cooled each from a melt, at 30 K/ps from 1,900 to 700 K, at no pressure. Its cations began mixed at random, and cells so small can't show whether they would separate. r²SCAN relaxed the cells to zero pressure, though a cube keeps a shear stress, mostly of 1 to 2 GPa, and aged them: it put a vacancy (neutral, and +2) or a proton at each O, or a hydride beside each metal atom, relaxed, undid that and relaxed again, and kept forms that were over 0.04 eV lower with no O–O or metal–metal bond. A wider search can still find lower ones. A sputtered or ALD film isn't made so, and its structure may differ.", "known_errors": "A random sample of defects was repeated, across some tens of amorphous oxides of In or Sn with various other cations. At the same structures, 55 r²SCAN barriers differed in VASP by 0.04 eV (root mean square; 5% of their mean). Against the RPA at the same structures, 227 barriers differed by 14% of their mean in r²SCAN, 8% in HSE06, 7% in DD-PBE0 and 18% in HISS (root mean squares). On average r²SCAN's were 7% lower, and HISS's 7% higher. The following tests are of the same methods in amorphous In–Ga–Zn oxides, and not in this film. At 34 sites r²SCAN's search was repeated with twice the effort and another seed. Of their 50 lowest barriers, 37 stayed within 0.05 eV. The rest moved by a median of 24%, and three several-fold, mostly as the defect began in another form. At the full cutoff and with opposite finite differences, 12 hops' r²SCAN prefactors moved by 0.08 of a decade (root mean square; 20%), but the harmonic approximation itself wasn't tested. Converged again in cells eight times as large, in r²SCAN at the lower cutoff, 61 barriers moved by 0.10 eV (root mean square; 12% of their mean), and most where the defect rearranges the film widely. Nine more had saddles whose filled level lay over r²SCAN's conduction edge or within 0.3 eV of it, and at least four of those ionised. Even with their electrons kept at the defect, the nine fell by 25% on average (17% in HSE06 at those structures), and two by over 75%. ", "lab_check": "Nothing that this method gives for defects in this film has been checked against measurements. Against six measured amorphous oxides with Sn or Mg, HSE06's gaps were on average 31% too narrow, and HISS's and DD-PBE0's 12 and 15% off (root mean squares). What follows is of the same method in oxides of In, Ga and Zn alone. We found no measured barrier or rate that is known to be this defect's, so these values are unchecked. Models of films' anneals and transistors' drift that were built on like calculations have missed their tests against measurements.", "cell": {"atoms": "In19 Ga19 Sn19 O95", "side_Å": 12.4, "film's_density_g/cm³": 6.24}, "site": "cell 4, site 60 (InGaSn), an O that was chosen at random, apart from its cell's others", "charges": [{"charge": "+2", "start": {"vacant_O_site_in_the_perfect_film": {"its_metals_(and_how_many_O_each_has)": "Ga at 1.83 Å (4 O), Sn at 2.08 Å (6 O), In at 2.17 Å (5 O)", "Bader_charge_e": -1.32, "electron's_potential_energy_over_the_mean_at_O_eV": 0.47}}, "search": "13 relaxations at neighbouring places, 27 NEBs and 25 saddles", "hops": [{"hop": "the vacancy moves", "saddles_on_the_way": 1, "film's_change": {"furthest_move": "O by 1.62 Å", "move_over_0.5_Å": "2 O and 1 Ga", "bonds_broken": "1 In–O and 2 Ga–O", "bonds_made": "1 Ga–O"}, "saddle": {"its_unstable_mode_moves_most": "O", "moving_O's_metals": "Sn at 1.98 Å (5 O), In at 2.05 Å (5 O)", "atoms_within_3.5_Å_of_the_moving_O_xyz": "O 0.00 0.00 0.00; Sn -1.83 0.68 0.33; In 1.59 0.87 0.95; Ga 0.77 -2.50 -0.43; O -1.82 -0.68 1.86; O 2.90 -0.01 -0.37; O 1.72 2.42 -0.48; O -2.82 -0.38 -1.06; O -1.01 -3.07 -0.07; O -1.99 2.51 -0.47; O 2.20 -2.33 0.72; O 1.52 0.19 2.93; O 0.80 -2.39 -2.28; O 1.85 0.13 -2.92", "imaginary_wavenumber_cm⁻¹": 90}, "end": {"metals_about_the_emptied_site": "In2Sn"}, "end_over_the_start_eV": {"r²SCAN": 0.1, "HSE06": 0.13, "DD-PBE0": 0.14, "HISS": 0.18, "HSE06, relaxed": 0.13}, "barrier_eV": {"r²SCAN": 0.5, "HSE06": 0.55, "DD-PBE0": 0.57, "HISS": 0.66, "HSE06, relaxed": 0.54}, "barrier's_range_across_methods": {"eV": 0.16, "percent_of_their_mean": 28}, "zero-point_change_eV": -0.03, "rates": {"100 °C": {"prefactor_THz": 8.6, "log10_of_the_rate_per_second": {"r²SCAN": 6.2, "HSE06": 5.5, "DD-PBE0": 5.3, "HISS": 4.0, "HSE06, relaxed": 5.6}, "range_in_decades": 2.1}, "250 °C": {"prefactor_THz": 7.7, "log10_of_the_rate_per_second": {"r²SCAN": 8.1, "HSE06": 7.6, "DD-PBE0": 7.4, "HISS": 6.5, "HSE06, relaxed": 7.6}, "range_in_decades": 1.5}, "400 °C": {"prefactor_THz": 7.3, "log10_of_the_rate_per_second": {"r²SCAN": 9.1, "HSE06": 8.8, "DD-PBE0": 8.6, "HISS": 7.9, "HSE06, relaxed": 8.8}, "range_in_decades": 1.2}}}, {"hop": "the vacancy moves", "saddles_on_the_way": 3, "at_the_highest": "a rearrangement on the way", "film's_change": {"furthest_move": "O by 2.91 Å", "move_over_0.5_Å": "9 O, 1 Ga and 2 Sn", "bonds_broken": "3 In–O, 3 Ga–O and 3 Sn–O", "bonds_made": "2 In–O, 2 Ga–O and 1 Sn–O"}, "saddle": {"its_unstable_mode_moves_most": "O", "moving_O's_metals": "Ga at 1.86 Å (4 O), Sn at 2.00 Å (5 O)", "atoms_within_3.5_Å_of_the_moving_O_xyz": "O 0.00 0.00 0.00; Ga 1.36 -1.27 0.05; Sn -0.83 1.50 1.04; O -0.02 -2.55 0.44; O 0.74 1.52 2.21; Sn -1.60 -1.77 1.45; O -1.80 0.16 2.17; O 1.64 -1.58 -1.78; O -1.79 -0.89 -2.35; O -1.03 3.12 -0.10; Sn -0.08 -1.92 -2.90; O 2.94 -1.53 1.06", "imaginary_wavenumber_cm⁻¹": 96}, "end": {"metals_about_the_emptied_site": "InSn2"}, "end_over_the_start_eV": {"r²SCAN": 1.53, "HSE06": 1.45, "DD-PBE0": 1.45, "HISS": 1.42}, "barrier_eV": {"r²SCAN": 1.97, "HSE06": 1.85, "DD-PBE0": 1.84, "HISS": 1.74, "HSE06, relaxed": 1.86}, "barrier's_range_across_methods": {"eV": 0.23, "percent_of_their_mean": 12}, "zero-point_change_eV": 0.02, "other_saddles_that_slow_it": [{"over_r²SCAN's_highest_eV": {"r²SCAN": -0.09, "HSE06": -0.13, "DD-PBE0": -0.13, "HISS": -0.14}, "imaginary_wavenumber_cm⁻¹": 111, "zero-point_change_eV": 0.03, "prefactor_THz": {"100 °C": 1.4, "250 °C": 1.8, "400 °C": 2.0}}], "rates": {"100 °C": {"prefactor_THz": 2.2, "log10_of_the_rate_per_second": {"r²SCAN": -14.3, "HSE06": -12.6, "DD-PBE0": -12.6, "HISS": -11.2, "HSE06, relaxed": -12.8}, "range_in_decades": 3.1}, "250 °C": {"prefactor_THz": 2.7, "log10_of_the_rate_per_second": {"r²SCAN": -6.6, "HSE06": -5.4, "DD-PBE0": -5.4, "HISS": -4.4, "HSE06, relaxed": -5.5}, "range_in_decades": 2.2}, "400 °C": {"prefactor_THz": 2.9, "log10_of_the_rate_per_second": {"r²SCAN": -2.4, "HSE06": -1.4, "DD-PBE0": -1.4, "HISS": -0.6, "HSE06, relaxed": -1.5}, "range_in_decades": 1.8}}, "notes": ["At the end, relaxing in HSE06 led to another structure, with a move of 1.7 Å, so that has no value.", "Its rates count the other saddle given too, while the barrier and the prefactor beside them are those of r²SCAN's highest alone. A height over it is from single points at both saddles, as the search left them, with spin tested only at a narrow gap. Relaxed HSE06 takes HSE06's."]}, {"hop": "the vacancy moves", "saddles_on_the_way": 3, "film's_change": {"furthest_move": "O by 3.55 Å", "move_over_0.5_Å": "2 O and 1 Ga", "bonds_broken": "3 In–O, 1 Ga–O and 1 Sn–O", "bonds_made": "2 In–O and 1 Sn–O"}, "saddle": {"its_unstable_mode_moves_most": "O", "moving_O's_metals": "Ga at 1.77 Å (4 O), In at 2.08 Å (5 O)", "atoms_within_3.5_Å_of_the_moving_O_xyz": "O 0.00 0.00 0.00; Ga 0.24 -1.61 -0.69; In 1.17 1.53 0.79; O -0.65 2.13 1.49; Sn -2.17 1.57 0.32; O -1.48 -2.35 -0.40; O 2.70 0.80 -0.40; O -2.51 0.11 1.64; O 0.55 -1.62 -2.55; O 0.78 -2.22 2.08; O -2.98 0.48 -1.21; O 1.51 1.05 2.86; Sn -2.87 -1.73 0.93", "imaginary_wavenumber_cm⁻¹": 66}, "end": {"metals_about_the_emptied_site": "In2GaSn"}, "end_over_the_start_eV": {"r²SCAN": 1.79, "HSE06": 1.76, "DD-PBE0": 1.79, "HISS": 1.91, "HSE06, relaxed": 1.75}, "barrier_eV": {"r²SCAN": 2.16, "HSE06": 2.14, "DD-PBE0": 2.17, "HISS": 2.29, "HSE06, relaxed": 2.12}, "barrier's_range_across_methods": {"eV": 0.16, "percent_of_their_mean": 8}, "zero-point_change_eV": -0.01, "other_saddles_that_slow_it": [{"over_r²SCAN's_highest_eV": {"r²SCAN": -0.08, "HSE06": -0.06, "DD-PBE0": -0.05, "HISS": -0.02}, "imaginary_wavenumber_cm⁻¹": 73, "zero-point_change_eV": -0.02, "prefactor_THz": {"100 °C": 13.0, "250 °C": 13.0, "400 °C": 13.0}}], "rates": {"100 °C": {"prefactor_THz": 8.9, "log10_of_the_rate_per_second": {"r²SCAN": -16.2, "HSE06": -16.0, "DD-PBE0": -16.4, "HISS": -18.1, "HSE06, relaxed": -15.8}, "range_in_decades": 2.3}, "250 °C": {"prefactor_THz": 9.2, "log10_of_the_rate_per_second": {"r²SCAN": -7.9, "HSE06": -7.8, "DD-PBE0": -8.0, "HISS": -9.3, "HSE06, relaxed": -7.6}, "range_in_decades": 1.7}, "400 °C": {"prefactor_THz": 9.4, "log10_of_the_rate_per_second": {"r²SCAN": -3.3, "HSE06": -3.2, "DD-PBE0": -3.4, "HISS": -4.4, "HSE06, relaxed": -3.0}, "range_in_decades": 1.3}}, "notes": ["Its rates count the other saddle given too, while the barrier and the prefactor beside them are those of r²SCAN's highest alone. A height over it is from single points at both saddles, as the search left them, with spin tested only at a narrow gap. Relaxed HSE06 takes HSE06's."]}]}, {"charge": "0", "start": {"vacant_O_site_in_the_perfect_film": {"its_metals_(and_how_many_O_each_has)": "Ga at 1.83 Å (4 O), Sn at 2.08 Å (6 O), In at 2.17 Å (5 O)", "Bader_charge_e": -1.32, "electron's_potential_energy_over_the_mean_at_O_eV": 0.47}, "trapped_electrons": {"of_the_highest_filled_level": "Ga with 3 O has 25% (and gains 0.68 e), In with 4 O has 17% (and gains 0.45 e)", "closest_of_those_metals": "Ga–In at 2.62 Å, against 3.31 in the perfect film"}}, "search": "14 relaxations at neighbouring places, 16 NEBs and 20 saddles", "ionising": "It can give electrons to the conduction band. In r²SCAN the lowest such way found has its top 0.12 eV over the start. That is only an upper bound, and has no rate, since the band lies well over its true edge at this k-point.", "hops": "None with a converged saddle and its electrons trapped all the way was found within about 3.5 eV, which doesn't show that there is none.", "notes": ["The search went on past any minimum in which its electrons stayed on the same two metals, or in the same lone pair of a Sn, Sb or Ge, and counted that as its own site."]}], "note_on_the_runs": "A run of rough relaxations has up to four, with the time of all and the steps of the longest.", "run_times": ["rough r²SCAN relaxations of a search, in our DFT code, 8 runs (151 atoms): 97 to 1,215 s each on 4 vCPUs (AMD EPYC, Intel Xeon).", "rough r²SCAN bands, with their saddles and descents, in our DFT code, 43 runs (151 atoms): 124 to 3,666 s each on 4 vCPUs (AMD EPYC, Intel Xeon).", "r²SCAN saddle search and single point, in our DFT code, 4 runs (151 atoms): 150 to 421 s each on 8 vCPUs (AMD EPYC, Intel Xeon).", "single points in HSE06, DD-PBE0, HISS, with the search for lower states, in our DFT code, 6 runs (151 atoms): 36 to 62 s each on one H100.", "HSE06 saddle search and single point, in our DFT code, 3 runs (151 atoms): 26 to 33 s each on one H100.", "r²SCAN relaxation and single point, in our DFT code, 3 runs (151 atoms): 125 to 378 s each on 8 vCPUs (AMD EPYC, Intel Xeon).", "HSE06 relaxation and single point, in our DFT code, 3 runs (151 atoms): 23 to 34 s each on one H100.", "the whole cell's rough r²SCAN force constants, by finite differences, in our DFT code, 6 runs (151 atoms): 134 to 176 s each on one H100.", "single points in r²SCAN, HSE06, DD-PBE0, HISS, with the search for lower states, in our DFT code, 4 runs (151 atoms): 40 to 47 s each on one H100."]}